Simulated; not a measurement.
{"material": "P4/mbm YB₄(100) on R-3m RbTmS₂(0001)", "family": "metals on semiconductors and insulators", "design": {"substrate": "RbTmS2", "film": "YB4", "fit": 1}, "method": "One abrupt interface between two stoichiometric slabs in vacuum, at 0 K, with the film strained to the substrate. Indices are on the axes of each space group's standard setting. Each crystal was relaxed beforehand in r²SCAN+rVV10 in VASP. The learned potential PET-MAD ranked its faces and endings, and with D3 chose the arrangement, and but for magnetic metals and some other magnets set the film's thinning and inner displacements and each slab's far face, which DFT holds as they are. r²SCAN+rVV10 in our DFT code (PAW, 480 eV, dipole correction) relaxed up to 6 Å on each side of the interface, and the same atoms of each slab alone, for up to three pairs of endings. The values are those of the pair with the highest work of separation less the cost of its two cuts, which is the potential's less what the bare slabs gain in DFT. Band edges are those of the unstrained bulk crystals in HSE06, plus any spin–orbit shift from r²SCAN in VASP, lined up by the atoms' potentials in each slab's middle, and followed to the interface along any field there.", "check_against_measurements": {"summary": "The barriers were compared with published measurements on 249 pairs, whatever face was measured and with a pair's two barriers related by its measured gap, and were 0.45 eV off for electrons and 0.53 for holes (root mean square), with the largest misses on wide gaps. Their differences between two substrates under one metal beat predicting none, though for electrons only narrowly without the gaps of over 5 eV, but those between two metals on one substrate didn't: they were 0.44 eV off against 0.38, though 70% of those measured at 0.2 eV or more had the right sign. The works were compared with those of 62 pairs, mostly from liquid drops on ceramics or glass and then raised by 28% (the median by which the solid metals' calculated surface energies exceed their liquids' measured surface tensions), and were 0.76 J/m² too high on average, most of all on nitrides, SiC and diamond, and their differences were worse than predicting none (1.04 against 0.54 J/m²). The dipole is unchecked. Where two metals' barriers were calculated to differ by 0.65 eV or more, the measured difference was typically a third of that, so a ranking of metals is the calculation's, and may not hold in real contacts. The 25 electron barriers that were calculated at 0.6 eV or less, with 1.5 eV or more for holes, were 0.5 eV too low on average. About a fifth of the library was added after this comparison: most of its magnets, ordered alloys and semimetals, every crystal of over 24 atoms, and those with Pr, Nd or a noble gas. Eleven electron barriers with those metals, seven of them Cr's, were then 0.77 eV off, or 0.43 without Cr on BN, which was 2.2 eV too low. Three more were stopped unfinished.", "properties": {"electron barrier": {"bar": "missed, with an error in a change of substrate of 0.63 eV, against a bar of 0.40 and 1.31 for predicting no change", "least_change_taken_as_resolved": "0.65 eV"}, "hole barrier": {"bar": "missed, with an error in a change of substrate of 0.80 eV, against a bar of 0.40 and 1.71 for predicting no change", "least_change_taken_as_resolved": "0.8 eV"}}, "failed": {"a barrier's change between two metals on one substrate": "an error of 0.44 eV, against a bar of 0.40 and 0.38 for predicting no change", "work of separation": "an error in a change of 1.04 J/m², against a bar of 0.45 and 0.54 for predicting no change"}}, "known_limit": "Against measurements of liquid metals on crystals with a gap, this method's works of separation did worse than predicting no change. They are those of ideal, clean faces, and can be many times the measured ones, above all on diamond, SiC and nitrides. Where our DFT code holds a lanthanide's 4f shell in the core, it uses pslibrary's PAW files with an added f projector. That projector was set by agreement with VASP, so a repeat in VASP isn't wholly independent.", "warnings": ["The 4f electrons of Tm are held in the core, as for a trivalent atom, by pslibrary's PAW files with an added f projector that was set by agreement with VASP.", "Nothing tests how far the two crystals would react in time, or whether this interface could be grown. Other faces, endings or oxygen contents can give very different values."], "caution": "Some of these results are doubtful; see the notes after them.", "substrate": {"formula": "RbTmS2", "space_group": "R-3m", "lattice_lengths_A": [3.982, 3.982, 22.815], "face": "(0001)", "cells_in_the_ending": 2, "outer_planes_before_relaxing": "Rb, S₂ at 2.3 Å", "on_the_relaxed_bare_face": "each element's outermost atom lies at a depth of 0.0 Å for Rb, 2.0 Å for S and 3.5 Å for Tm", "hse06_gap_eV": 3.18, "r2scan_rvv10_gap_without_spin_orbit_coupling_eV": 2.65, "spin_orbit_coupling_included": true, "bare_ionisation_energy_eV": 1.98, "bare_electron_affinity_eV": -1.2}, "film": {"formula": "YB4", "space_group": "P4/mbm", "lattice_lengths_A": [7.096, 7.096, 4.013], "face": "(100)", "cells_in_the_ending": 1, "outer_planes_before_relaxing": "YB, B at 0.7 Å, B₃ at 1.2 Å, B at 1.6 Å", "on_the_relaxed_bare_face": "each element's outermost atom lies at a depth of 0.0 Å for Y and 0.0 Å for B", "note": "The lattice lengths are the unstrained crystal's, and the bare levels the strained film's.", "bare_work_function_eV": 3.84}, "fit": "1 cell of YB₄(100) on 2 of RbTmS₂(0001), with [001] along [11-20], in 27.5 Å² and 64 atoms; the film is strained by −0.8% and −2.8% in the plane and +0.7% along its normal", "values": {"electron_barrier_eV": 2.02, "hole_barrier_eV": 1.16, "work_of_separation_J_per_m2": 0.94, "shortest_distance_across_A": 3.03, "interface_dipole_eV": 3.02}, "standard_errors": {}, "definitions": {"electron_barrier_eV": "The substrate's conduction edge less the Fermi level.", "hole_barrier_eV": "The Fermi level less the substrate's valence edge.", "work_of_separation_J_per_m2": "The energy to part the interface into two relaxed slabs, with the film still strained.", "shortest_distance_across_A": "The shortest distance between an atom of the substrate and one of the film.", "interface_dipole_eV": "How far joining raises the film's levels against the substrate's, from where a common vacuum level puts them."}, "search": ["the learned potential PET-MAD, with D3's dispersion, relaxed 32 placings, and has a work of separation of 1.07 J/m² for this one", "RbTmS₂(0001) is made neutral by a partly filled outer plane, and ends, before relaxing and in 2 cells of its face, in Rb, S₂ at 2.3 Å", "YB₄ ends, before relaxing and in one cell of its face, in YB, B at 0.7 Å, B₃ at 1.2 Å, B at 1.6 Å", "the potential has no spin, and was given Y in place of Tm"], "other_endings": [], "bonding": "shortest distance across 3.03 Å (Y–S, the film's atom first); contacts within 1.17 times their covalent radii and 0.7 Å of both atoms' shortest: Y–S 3.6 per nm² at 3.03 Å, B–Rb 29.1 per nm² at 3.16–3.35 Å, Y–Rb 3.6 per nm² at 3.54 Å", "structure": {"cell_A": [[-1.991, 3.448, 0.0], [-5.973, -3.448, 0.0], [0.0, 0.0, 50.4]], "symbols": "Rb S S Tm Tm S S Rb Rb S S Tm Tm S S Rb Rb S S Tm Tm S S Rb Y B B B B B B B B Y Y B B B B B B B B Y Y B B B B B B B B Y Y B B B B B B B B Y", "substrate_atoms": 24, "positions_from_the_learned_potential_A": [[-4.0, -0.01, 6.69], [-5.98, -1.15, 8.78], [-2.0, -1.15, 8.76], [-1.98, 1.15, 10.25], [-4.0, -2.31, 10.28], [-3.97, 0.01, 11.77], [-0.01, -0.01, 11.77], [-3.98, 2.3, 14.09], [-5.97, -1.15, 14.09], [-5.97, 1.15, 16.44], [-1.99, 1.15, 16.44], [-1.99, 3.45, 17.9], [-3.98, -0.0, 17.9], [-3.98, 2.3, 19.35], [-5.97, -1.15, 19.35], [-1.99, 1.15, 21.7], [-5.97, 1.15, 21.7], [-3.93, 0.03, 24.06], [-0.05, -0.03, 24.01], [-5.99, -1.16, 25.48], [-3.96, 2.31, 25.62], [-1.95, 1.18, 27.25], [-4.02, -2.32, 26.83], [-4.37, -0.22, 29.01], [-4.58, -0.33, 43.7], [-2.04, -1.17, 43.71], [-5.2, -2.99, 42.94], [-0.65, -0.36, 42.9], [-3.09, 1.46, 42.52], [-2.28, 0.06, 42.52], [-2.75, -1.58, 42.13], [-4.17, -2.39, 41.81], [-1.47, -0.84, 41.23], [-6.79, -1.61, 41.2], [-3.75, 0.15, 40.22], [-4.43, -2.55, 40.12], [-1.16, -0.65, 39.55], [-5.71, -3.29, 39.17], [-5.25, -1.65, 38.9], [-6.05, -0.26, 38.9], [-3.6, -2.06, 38.62], [-2.19, -1.23, 38.27], [-6.87, 0.63, 37.65], [-1.58, 1.4, 37.6], [-4.56, -0.33, 36.63], [-3.88, 2.36, 36.58], [-5.17, -2.96, 35.96], [-0.61, -0.35, 35.61], [-3.06, 1.46, 35.33], [-2.26, 0.07, 35.33], [-2.73, -1.57, 35.06], [-4.14, -2.38, 34.69], [-1.44, -0.83, 34.1], [-6.74, -1.58, 34.01], [-3.78, 0.12, 33.04], [-4.46, -2.57, 33.01], [-1.18, -0.67, 32.4], [-5.73, -3.31, 32.08], [-5.27, -1.68, 31.73], [-6.08, -0.28, 31.73], [-3.63, -2.09, 31.4], [-2.2, -1.27, 31.29], [-4.99, -2.88, 30.53], [-1.53, 1.41, 30.29]], "relaxed_positions_A": [[-4.0, -0.01, 6.69], [-5.98, -1.15, 8.78], [-2.0, -1.15, 8.76], [-1.98, 1.15, 10.25], [-4.0, -2.31, 10.28], [-3.97, 0.01, 11.77], [-0.01, -0.01, 11.77], [-3.98, 2.3, 14.09], [-5.97, -1.15, 14.09], [-5.97, 1.15, 16.44], [-1.99, 1.15, 16.44], [-1.99, 3.45, 17.9], [-3.98, 0.0, 17.9], [-3.98, 2.3, 19.35], [-5.97, -1.15, 19.35], [-1.99, 1.15, 21.7], [-5.97, 1.15, 21.7], [-3.93, 0.03, 24.1], [-0.05, -0.03, 24.05], [-5.99, -1.16, 25.46], [-3.97, 2.31, 25.6], [-1.95, 1.17, 27.21], [-4.03, -2.32, 26.78], [-4.37, -0.22, 28.93], [-4.58, -0.34, 43.67], [-2.05, -1.18, 43.68], [-5.2, -3.0, 42.91], [-0.65, -0.37, 42.87], [-3.09, 1.45, 42.49], [-2.28, 0.05, 42.49], [-2.75, -1.58, 42.1], [-4.17, -2.4, 41.78], [-1.48, -0.85, 41.2], [-6.8, -1.62, 41.17], [-3.75, 0.14, 40.19], [-4.44, -2.56, 40.09], [-1.16, -0.66, 39.52], [-5.72, -3.3, 39.13], [-5.26, -1.66, 38.87], [-6.06, -0.27, 38.86], [-3.6, -2.07, 38.59], [-2.19, -1.24, 38.23], [-6.87, 0.62, 37.62], [-1.58, 1.39, 37.56], [-4.57, -0.33, 36.6], [-3.89, 2.35, 36.55], [-5.18, -2.97, 35.93], [-0.62, -0.35, 35.58], [-3.07, 1.46, 35.3], [-2.27, 0.06, 35.3], [-2.74, -1.58, 35.04], [-4.15, -2.39, 34.67], [-1.43, -0.83, 34.07], [-6.75, -1.59, 33.98], [-3.76, 0.13, 32.94], [-4.46, -2.57, 32.96], [-1.16, -0.67, 32.39], [-5.73, -3.3, 32.04], [-5.27, -1.68, 31.68], [-6.08, -0.27, 31.68], [-3.62, -2.09, 31.37], [-2.2, -1.27, 31.27], [-5.02, -2.89, 30.49], [-1.5, 1.43, 30.2]], "largest_force_eV_per_A": 0.025}, "notes_on_the_results": {"warnings": ["Alone, the slab of RbTmS₂ has states deep in its gap, as a face that isn't fully reconstructed does. Its bare levels, the dipole and the work may therefore be far from a real surface's, and so may the line-up where the crystals hardly bond."]}, "run_times": ["structure search with the learned potential PET-MAD and D3 (64 atoms): 169 s on 16 vCPUs (AMD EPYC).", "r²SCAN+rVV10 potentials and edges of a bulk crystal in our DFT code (4 atoms): 6 s on 16 vCPUs (AMD EPYC).", "HSE06 band edges of a bulk crystal in our DFT code (4 atoms): 45 s on 16 vCPUs (AMD EPYC).", "r²SCAN+rVV10 relaxation of a slab in our DFT code, 3 runs (24 to 64 atoms): 37 to 93 s each on 16 vCPUs (AMD EPYC, Intel Xeon).", "r²SCAN+rVV10 single point of a slab in our DFT code (64 atoms): 1,465 s on 16 vCPUs (Intel Xeon).", "r²SCAN+rVV10 single point of a slab in our DFT code, 2 runs (24 to 40 atoms): 50 to 74 s each on 16 vCPUs (Intel Xeon)."]}